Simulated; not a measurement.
{"series": "The size of Ni on a site of Al in crystals with a gap, at the charge 0", "what_changes": "the host", "about": "These values are gathered from the members' own records, and the series may have further members that aren't given here. A pair of members is compared in the methods that have both. The methods disagree on it if two put it in opposite orders, each by more than any stated margin, and it's otherwise too close to tell if one is within that margin. Signs are counted likewise. A percentage is null where the mean size is within the margin. Agreement between methods doesn't show that they're right.", "quantities": [{"quantity": "the relaxation volume, in Å³", "methods_and_checks": ["Plane-wave PAW DFT, from supercells' stresses, with each method on its own lattice. Against measurements, and as a share of their mean size, HSE06 missed the volumes of 12 dopants in Si, Ge, GaAs and diamond by 20% on average, the pressure shifts of 16 levels in Si, Ge, GaAs and InP by 19%, and the traceless dipoles of 6 defects in Si and diamond by 26%, with every clear sign right. Most of those levels' shifts are largely the band's own. No other host was checked, and so no oxide or nitride."], "members": [{"member": "rhombohedral LaAlO3", "HSE06": 2.2, "DD-r²SCAN": 2.1, "r²SCAN": 2.4}, {"member": "wurtzite AlN", "HSE06": 1.4, "DD-r²SCAN": 1.3, "r²SCAN": 1.4}, {"member": "zinc-blende AlAs", "HSE06": -5.0, "DD-r²SCAN": -5.1, "r²SCAN": -5.7}, {"member": "α-Al2O3", "HSE06": 1.3, "DD-r²SCAN": 1.2, "r²SCAN": 1.5}], "agreement": {"margin": 0.7, "all methods": {"on_each_member's_sign": {"agree": 4, "disagree": 0}, "on_each_pair's_order": {"agree": 5, "disagree": 0, "too_close_to_tell": 1}}, "DD-r²SCAN against HSE06": {"on_each_member's_sign": {"agree": 4, "disagree": 0}, "on_each_pair's_order": {"agree": 5, "disagree": 0, "too_close_to_tell": 1}, "mean_difference": -0.1, "mean_absolute_difference_as_percent_of_the_mean_size": 4.0, "mean_absolute_difference_in_changes_between_members_as_percent_of_their_mean_size": 0.0}, "r²SCAN against HSE06": {"on_each_member's_sign": {"agree": 4, "disagree": 0}, "on_each_pair's_order": {"agree": 5, "disagree": 0, "too_close_to_tell": 1}, "mean_difference": -0.075, "mean_absolute_difference_as_percent_of_the_mean_size": 11.1, "mean_absolute_difference_in_changes_between_members_as_percent_of_their_mean_size": 13.4}}}]}